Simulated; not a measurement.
{"formula": "La5Rh4Si10", "space_group": "P4/mbm", "property": "plasma frequency and Fermi velocity", "method": {"name": "r²SCAN", "program": "The DFT code and BoltzTraP2 26.3.1", "known_error": "In our tests on 28 metals, its plasma frequencies missed the measured ones by 13% in the median and were mostly too high, most of all in the magnets Fe and FeSn, at 1.7 and 2.6 times the measured."}, "notes": ["BoltzTraP2 interpolated the bands from 220 irreducible k-points. The sums over the Fermi surface are at 300 K, without spin–orbit coupling. The plasma frequency is Drude's, unscreened. All electrons are taken to have one mean free path λ, which isn't calculated. Correlations that make electrons heavier are left out."], "structure": {"cell": {"a": 12.974, "c": 4.43}, "sites": [["La", "2a", 0, 0, 0], ["La", "4h", 0.1105, 0.6105, 0.5], ["La", "4h", 0.3204, 0.8204, 0.5], ["Rh", "8i", 0.022, 0.2425, 0], ["Si", "4g", 0.4336, 0.9336, 0], ["Si", "8i", 0.1579, 0.7972, 0], ["Si", "8j", -0.0109, 0.1665, 0.5]], "relaxed_in": "r²SCAN", "starting_structure": "a guess, made by putting other elements into a known structure and scaling its cell"}, "values": {"plasma_frequency_eV": 2.66, "rms_fermi_velocity_1e5_m_per_s": 3.32, "resistivity_times_mean_free_path_1e-16_ohm_m2": 24.7, "lowest_plasma_frequency_eV": 1.98, "highest_plasma_frequency_eV": 3.66, "resistivity_times_mean_free_path_along_best_axis_1e-16_ohm_m2": 14.1, "resistivity_times_mean_free_path_along_worst_axis_1e-16_ohm_m2": 39.6}, "ground_state": {"method": "r²SCAN", "program": "dft", "energy_above_hull_meV_per_atom": 160, "magnetic_order": "none"}, "notes_on_the_results": {"notes": ["The plasma frequency is 1.98 eV in the ab plane and 3.66 along c, with a root mean square of 2.66. On their own k-mesh, these sums have 0.48 states per eV and atom at the Fermi level.", "The resistivity times λ is 39.6 × 10⁻¹⁶ Ω m² in the ab plane and 14.1 along c, with a harmonic mean of 24.7."]}, "run_times": {"this_property": ["r²SCAN single point with band energies, 7 runs (38 atoms, 81 k-points): from 28 s (bands at 21 k-points) to 3.0 min (bands at 320 k-points) on 16 vCPUs, summing to 11 min.", "BoltzTraP2, band interpolation and Boltzmann transport, 4 runs (38 atoms, 16 bands): from 3 s (21 irreducible k-points) to 6 s (220 irreducible k-points) on 4 vCPUs (AMD EPYC), summing to 18 s.", "Together these used 3.0 vCPU-hours."]}}